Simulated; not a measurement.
{"property": "how strain changes a point defect's energies", "host": "wurtzite GaN", "formula": "GaN", "defect": "Zn on a site of Ga paired with an interstitial F", "symbol": "Zn_Ga–F_i", "method": "Plane-wave PAW DFT, in a supercell of 300 sites with one k-point at Γ, Gaussian smearing of 0.01 eV and no symmetry, at 0 K and without vibrations, dispersion or spin–orbit coupling. Each charge starts from its own lowest site, structure and spin, which a search of many sites, rebonded shapes and random moves had found in r²SCAN and HSE06, without strain and with an older build. HSE06 relaxed the atoms to 0.005 eV/Å without strain, and to 0.01 at each strain of the series. DD-r²SCAN and r²SCAN each moved the atoms again, without strain. Each method has its own lattice and elastic constants, and its cutoff's middle is 510 eV in HSE06, 570 eV in DD-r²SCAN and 570 eV in r²SCAN. DD-r²SCAN is a dielectric-dependent global hybrid on r²SCAN, whose 18.4% of exact exchange is the inverse of r²SCAN's optical permittivity. G₀W₀ gives only the slope of the host's gap, on r²SCAN's orbitals and lattice and among 6×6×2 k-points, and warned that its gap or screening isn't converged. Each relaxed cell was searched for lower electronic states, with an open shell's net spin held. A strained one starts from the unstrained structure and magnetic order, so another form may come lower under strain. Dipoles come from the stress less the perfect supercell's, averaged over the defect's own symmetry. Charged formation energies have Kumagai and Oba's correction, with r²SCAN's static permittivity and its slope in the strain. Their dipoles take the band edge's own slope, in place of the program's estimated offset.", "known_error": "Against measurements, and as a share of their mean size, HSE06 missed the volumes of 12 dopants in Si, Ge, GaAs and diamond by 20% on average, the pressure shifts of 16 levels in Si, Ge, GaAs and InP by 19%, and the traceless dipoles of 6 defects in Si and diamond by 26%, with every clear sign right. Most of those levels' shifts are largely the band's own. No other host was checked, and so no oxide or nitride.", "definitions": "Strain and stress are positive in tension. The conventional cell's a lies along x and its b in the plane of x and y, and tensors are listed as xx, yy, zz, yz, xz and xy. The elastic dipole is minus the formation energy's slope in the strain, with the atoms' chemical potentials fixed. The relaxation volume is that energy's slope in the pressure, where 1 Å³ is 6.24 meV/GPa. It's the crystal's change of volume at a fixed number of sites. An atom's listed neighbours are only its nearest, and may leave out bonds that are over about a tenth longer. A charged defect's values depend on where its electrons go, and have the Fermi level tied to the valence band's top unless they name the conduction band. Where a strain splits either edge, dipoles and slopes take its mean, while the series takes the highest valence state and the lowest conduction one. Under biaxial strain the crystal is a film on the named plane with a free face, and under uniaxial stress a bar along the named direction with free sides, both by linear elasticity. Slopes are for the printed orientation under each equivalent plane or direction. The series takes at each sign the one that lowers the energy most, as if the defect could turn. Each charge is oriented and turned by itself, so the difference of two charges' printed slopes needn't be a level's. The values hold only for the printed form and its copies under the host's symmetry. Any form on an unlike site or along an unlike bond (basal instead of along c, or the reverse) wasn't strained, though it can lie close in energy and have slopes of the other sign.", "notes": ["At the charge -2: In the search this pair lay above its separated parts at every Fermi level, so it isn't bound, and would last only while they can't move.", "By the search it can also take the charge +1, at which it wasn't strained."], "host_crystal": {"space_group": "P6_3mc", "a_b_c_Å": {"HSE06": [3.185, 3.185, 5.178], "DD-r²SCAN": [3.171, 3.171, 5.157], "r²SCAN": [3.184, 3.184, 5.184]}, "volume_per_atom_Å3": {"HSE06": 11.37, "DD-r²SCAN": 11.23, "r²SCAN": 11.38}, "bulk_modulus_GPa": {"HSE06": 199, "DD-r²SCAN": 209, "r²SCAN": 196}, "elastic_constants_in_HSE06_GPa": {"C11": 368, "C12": 134, "C13": 96, "C33": 402, "C44": 101, "C66": 117}, "band_gap_eV": {"HSE06": 3.22, "DD-r²SCAN": 3.81, "r²SCAN": 2.37}, "gap_under_pressure_meV_per_GPa": {"HSE06": 38.6, "DD-r²SCAN": 37.6, "r²SCAN": 35.7, "G₀W₀": 46.2}, "dipole_to_add_per_unit_charge_for_the_conduction_band_in_HSE06_eV": [5.9, 5.9, 11.2, 0.0, 0.0, 0.0]}, "states": [{"charge": 0, "net_spin_μB": 0, "structure_in_HSE06": {"point_group_within_0.1_Å": "1", "in_words": "One F lies between the sites, with 1 N at 1.47 Å and 1 Zn at 1.95 Å. One Zn has 3 N at 1.94 to 1.99 Å and 1 F at 1.95 Å, and lies 0.70 Å from a site of Ga, which in the perfect crystal has 4 neighbours at a mean 1.95 Å. One N has 1 F at 1.47 Å and 3 Ga at 1.95 to 2.00 Å, and lies 0.57 Å from a site of N, which in the perfect crystal has 4 neighbours at a mean 1.95 Å.", "nearest_atoms_Å": ["F -0.09 -0.36 -0.19", "N 1.35 -0.59 -0.44", "Zn -1.26 0.95 0.63", "N -0.74 2.59 -0.28", "Ga 2.58 0.65 0.41", "N -0.75 0.64 2.48", "Ga 0.99 -2.36 0.40", "N -2.50 -0.33 -0.26", "Ga 0.98 -0.35 -2.40"]}, "Bader_charges_and_volumes_in_HSE06": "F -0.52 e and 9.5 Å³; Zn +1.15 e and 9.8 Å³; N -0.84 e and 11.0 Å³; the perfect host's Ga +1.69 e and 9.1 Å³; the perfect host's N -1.69 e and 13.7 Å³", "elastic_dipole_eV": {"HSE06": [16.5, 15.6, 11.9, 1.8, -3.5, -4.5], "DD-r²SCAN": [16.8, 15.9, 12.0, 1.8, -3.5, -4.5], "r²SCAN": [15.6, 15.3, 11.5, 1.6, -3.3, -4.2]}, "relaxation_volume_Å3": {"HSE06": 11.8, "DD-r²SCAN": 11.4, "r²SCAN": 11.5}, "slopes_of_the_formation_energy": {"meV_per_%_of_biaxial_strain": {"(0 0 1)": {"HSE06": -264, "DD-r²SCAN": -269, "r²SCAN": -255}}, "meV_per_%_of_strain_under_uniaxial_stress": {"[1 0 0]": {"HSE06": -96, "DD-r²SCAN": -96, "r²SCAN": -89}, "[1 1 0]": {"HSE06": -35, "DD-r²SCAN": -36, "r²SCAN": -36}, "[0 1 0]": {"HSE06": -139, "DD-r²SCAN": -139, "r²SCAN": -133}}}}, {"charge": -1, "net_spin_μB": 1, "structure_in_HSE06": {"point_group_within_0.04_Å": "m", "in_words": "One Zn has 3 N at 1.95 to 2.02 Å and 1 F at 1.96 Å, and lies 0.42 Å from a site of Ga, which in the perfect crystal has 4 neighbours at a mean 1.95 Å. One F lies between the sites, with 1 Zn at 1.96 Å, 1 N at 2.19 Å and 2 Ga at 2.20 Å. The host's other largest moves are N by 0.54 Å. The largest moments, in μB, are 0.70 on N.", "nearest_atoms_Å": ["Zn 0.62 -0.36 -0.67", "F -0.62 0.36 0.67", "N 2.30 -1.33 -0.92", "N 0.68 1.63 -1.03", "N -1.07 -1.40 -1.03", "N 0.70 -0.40 2.24", "Ga -2.49 -0.37 -0.23", "Ga -0.92 2.35 -0.23"]}, "Bader_charges_and_volumes_in_HSE06": "Zn +1.18 e and 10.3 Å³; F -0.82 e and 9.0 Å³", "elastic_dipole_eV": {"HSE06": [11.8, 12.2, 20.2, 1.1, -1.9, 0.3], "DD-r²SCAN": [12.0, 12.5, 20.5, 1.1, -1.9, 0.4], "r²SCAN": [11.1, 11.5, 19.4, 1.1, -1.9, 0.4]}, "relaxation_volume_Å3": {"HSE06": 11.9, "DD-r²SCAN": 11.5, "r²SCAN": 11.4}, "relaxation_volume_with_the_Fermi_level_at_the_conduction_band_Å3": {"HSE06": 5.7, "DD-r²SCAN": 5.5, "r²SCAN": 5.7}, "slopes_of_the_formation_energy": {"meV_per_%_of_biaxial_strain": {"(0 0 1)": {"HSE06": -143, "DD-r²SCAN": -145, "r²SCAN": -135}}, "meV_per_%_of_strain_under_uniaxial_stress": {"[1 0 0], [0 1 0]": {"HSE06": -46, "DD-r²SCAN": -46, "r²SCAN": -43}, "[1 1 0]": {"HSE06": -54, "DD-r²SCAN": -54, "r²SCAN": -51}}}}, {"charge": -2, "net_spin_μB": 0, "structure_in_HSE06": {"point_group_within_0.1_Å": "m", "in_words": "One Zn has 4 N at 2.04 to 2.06 Å, and lies on a site of Ga, which in the perfect crystal has 4 neighbours at a mean 1.95 Å. One F lies between the sites, with 3 Ga at 1.96 to 1.97 Å and 3 N at 2.31 to 2.33 Å.", "nearest_atoms_Å": ["Zn -0.79 -0.46 0.90", "F 0.79 0.46 -0.90", "Ga 2.35 1.36 -1.67", "Ga 0.79 -1.37 -1.65", "Ga -0.79 1.37 -1.65", "N -2.46 -1.42 0.24", "N -0.81 -0.46 2.95", "N 0.87 -1.53 0.31", "N -0.89 1.51 0.31", "N 2.47 1.43 0.35"]}, "Bader_charges_and_volumes_in_HSE06": "Zn +1.13 e and 10.3 Å³; F -0.86 e and 8.1 Å³", "elastic_dipole_eV": {"HSE06": [12.2, 12.7, 16.6, 0.1, 0.2, -0.5], "DD-r²SCAN": [12.2, 12.8, 17.0, 0.1, 0.2, -0.5], "r²SCAN": [11.1, 11.7, 16.2, 0.1, 0.2, -0.5]}, "relaxation_volume_Å3": {"HSE06": 11.1, "DD-r²SCAN": 10.8, "r²SCAN": 10.6}, "relaxation_volume_with_the_Fermi_level_at_the_conduction_band_Å3": {"HSE06": -1.2, "DD-r²SCAN": -1.3, "r²SCAN": -0.8}, "slopes_of_the_formation_energy": {"meV_per_%_of_biaxial_strain": {"(0 0 1)": {"HSE06": -169, "DD-r²SCAN": -168, "r²SCAN": -151}}, "meV_per_%_of_strain_under_uniaxial_stress": {"[1 0 0], [1 1 0]": {"HSE06": -54, "DD-r²SCAN": -53, "r²SCAN": -47}, "[0 1 0]": {"HSE06": -65, "DD-r²SCAN": -64, "r²SCAN": -59}}}}], "levels": [{"transition": "(0/-1)", "above_the_valence_band_eV": {"HSE06": 1.34, "DD-r²SCAN": 1.31, "r²SCAN": 0.61}, "growth_of_its_distance_from_the_valence_band_meV_per_GPa": {"HSE06": 1, "DD-r²SCAN": 1, "r²SCAN": -1}, "growth_of_its_distance_from_the_conduction_band_meV_per_GPa": {"HSE06": 38, "DD-r²SCAN": 37, "r²SCAN": 36}}, {"transition": "(-1/-2)", "above_the_valence_band_eV": {"HSE06": 1.45, "DD-r²SCAN": 1.72, "r²SCAN": 0.94}, "growth_of_its_distance_from_the_valence_band_meV_per_GPa": {"HSE06": -5, "DD-r²SCAN": -5, "r²SCAN": -5}, "growth_of_its_distance_from_the_conduction_band_meV_per_GPa": {"HSE06": 43, "DD-r²SCAN": 42, "r²SCAN": 41}}], "agreement_of_the_methods": "Each of the defect's volumes and slopes has 3 methods. Of the 18 that aren't close to zero, they agree on every sign, and their range is a median 6% of the largest size. They agree on the order of the charges' volumes.", "series_in_HSE06": {"hydrostatic_pressure": {"volume_change_%": [-1.5, 0.0, 1.5], "pressure_GPa": [3.09, 0.0, -2.88], "band_gap_eV": [3.341, 3.225, 3.11], "charge_0": {"change_in_formation_energy_meV": [222, 0, -217], "mean_distance_from_F_to_its_1_nearest_N_Å": [1.47, 1.472, 1.474], "mean_distance_from_Zn_to_its_3_nearest_N_Å": [1.95, 1.96, 1.969]}, "charge_-1": {"change_in_formation_energy_meV": [224, 0, -219], "mean_distance_from_Zn_to_its_3_nearest_N_Å": [1.989, 1.999, 2.009], "mean_distance_from_F_to_its_1_nearest_Zn_Å": [1.955, 1.96, 1.966]}, "charge_-2": {"change_in_formation_energy_meV": [209, 0, -205], "mean_distance_from_Zn_to_its_4_nearest_N_Å": [2.04, 2.052, 2.064], "mean_distance_from_F_to_its_3_nearest_Ga_Å": [1.963, 1.968, 1.972]}, "(0/-1)_above_the_valence_band_eV": [1.337, 1.333], "(-1/-2)_above_the_valence_band_eV": [1.437, 1.452, 1.466]}, "biaxial_strain_on_(0 0 1)": {"strain_%": [-2.0, -1.0, 0.0, 1.0, 2.0], "stress_GPa": [-9.77, -4.71, 0.0, 4.37, 8.4], "volume_change_per_unit_strain": 1.52, "band_gap_eV": [3.321, 3.282, 3.225, 3.094, 2.944], "rise_of_the_valence_top_beyond_its_mean_slope_meV": [15, 4, 0, 62, 137], "charge_0": {"change_in_formation_energy_meV": [521, 262, 0, -265, -530], "mean_distance_from_F_to_its_1_nearest_N_Å": [1.468, 1.47, 1.472, 1.474, 1.475], "mean_distance_from_Zn_to_its_3_nearest_N_Å": [1.944, 1.952, 1.96, 1.968, 1.976]}, "charge_-1": {"change_in_formation_energy_meV": [268, 138, 0, -205, -424], "mean_distance_from_Zn_to_its_3_nearest_N_Å": [1.966, 1.982, 1.999, 2.017, 2.035], "mean_distance_from_F_to_its_1_nearest_Zn_Å": [1.935, 1.948, 1.96, 1.973, 1.986]}, "charge_-2": {"change_in_formation_energy_meV": [312, 163, 0, -292, -607], "mean_distance_from_Zn_to_its_4_nearest_N_Å": [2.025, 2.038, 2.052, 2.066, 2.079], "mean_distance_from_F_to_its_3_nearest_Ga_Å": [1.944, 1.956, 1.968, 1.979, 1.991]}, "(-1/-2)_above_the_valence_band_eV": [1.496, 1.477, 1.452, 1.365, 1.269], "notes": ["At +1% and +2%, the two levels of the charge -1 are in reverse order, so it isn't stable at any Fermi level there."]}, "uniaxial_stress_along_[1 0 0]_unless_another_is_named": {"strain_%": [-1.0, 0.0, 1.0], "stress_GPa": [-3.15, 0.0, 3.02], "volume_change_per_unit_strain": 0.52, "band_gap_eV": [3.206, 3.225, 3.166], "rise_of_the_valence_top_beyond_its_mean_slope_meV": [39, 0, 36], "charge_0": {"direction": ["[1 1 0]", null, "[0 1 0]"], "change_in_formation_energy_meV": [33, 0, -140], "mean_distance_from_F_to_its_1_nearest_N_Å": [1.469, 1.472, 1.472], "mean_distance_from_Zn_to_its_3_nearest_N_Å": [1.954, 1.96, 1.962]}, "charge_-1": {"direction": ["[1 0 0]", null, "[1 1 0]"], "change_in_formation_energy_meV": [6, 0, -91], "mean_distance_from_Zn_to_its_3_nearest_N_Å": [1.993, 1.999, 2.005], "mean_distance_from_F_to_its_1_nearest_Zn_Å": [1.954, 1.96, 1.961]}, "charge_-2": {"direction": ["[1 0 0]", null, "[0 1 0]"], "change_in_formation_energy_meV": [-24, 0, -135], "mean_distance_from_Zn_to_its_4_nearest_N_Å": [2.047, 2.052, 2.057], "mean_distance_from_F_to_its_3_nearest_Ga_Å": [1.964, 1.968, 1.972]}, "(-1/-2)_above_the_valence_band_eV": [1.422, 1.452, 1.408]}}, "run_times": ["HSE06 relaxation and search for lower states of the perfect supercell, in the DFT code (300 atoms): 44 s on one H100.", "HSE06 relaxation and search for lower states, in the DFT code, 3 runs (301 atoms): 49 to 52 s each on one H100.", "HSE06 relaxations and searches for lower states under strain of the perfect supercell, in the DFT code, 5 runs (300 atoms): 83 to 145 s each on one H200.", "HSE06 relaxations and searches for lower states under strain, in the DFT code, 3 runs (301 atoms): 333 to 384 s each on one H100.", "DD-r²SCAN relaxation and search for lower states of the perfect supercell, in the DFT code (300 atoms): 58 s on one H200.", "DD-r²SCAN relaxation and search for lower states, in the DFT code, 3 runs (301 atoms): 67 to 69 s each on one H100.", "r²SCAN relaxation and search for lower states of the perfect supercell, in the DFT code (300 atoms): 103 s on 32 vCPUs (AMD EPYC).", "r²SCAN relaxation and search for lower states, in the DFT code, 3 runs (301 atoms): 160 to 247 s each on 32 vCPUs (AMD EPYC 9755)."]}